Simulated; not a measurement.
{"formula": "KLa2TaO6", "space_group": "C2/m", "property": "lattice thermal conductivity", "of": {"temperature_K": 300}, "method": {"name": "the phonons' Boltzmann equation with three-phonon, four-phonon and isotope scattering, and wave-like tunnelling between branches, on forces from r²SCAN", "program": "The DFT code, phono3py 4.13 and FourPhonon 1.3, with our own scripts for the force constants", "known_error": "In our test of r²SCAN near 300 K on 44 crystals that are bonded in three dimensions, it lay typically 13% above single crystals' measured values and 50% above polycrystals', and one in ten was off by a factor of 2."}, "notes": ["The crystal is taken as perfectly ordered, and any mixing of its elements on one kind of site, as in a solid solution, would usually lower the conductivity, and greatly if their masses differ widely.", "The conductivity is a mean over directions, for the perfect lattice as it is at 0 K, whether or not that survives to this temperature.", "The force constants were fitted to the forces in 70 randomly displaced supercells, with Born charges found by perturbation theory with r²SCAN.", "The strongest bonds set the cubic forces' share, which says little of a loosely held atom.", "The carriers' medians are weighted by the heat that each mode carries, and that of the free path needn't be the product of the other two. These medians follow whichever modes still carry the heat, so more scattering can raise them.", "Branches are counted from the lowest at each wavevector.", "The phonons' mesh has 270 wavevectors, and a listed mode's share of the heat is that of all its equivalent wavevectors together. The modes nearest Γ also stand for the longer waves that the mesh misses, so their shares, and those of the lowest frequencies, depend on the mesh.", "Tunnelling between branches is in the conductivity, and is left out of the shares of the heat and of the medians.", "An element's sites are numbered in the order in which the structure lists them.", "Wavevectors q are in the reciprocal axes of the conventional cell.", "The values leave out spin–orbit coupling.", "The remaining notes are on the crystal's structure and ground state.", "In a wide-gap oxide of Ti, V, Nb, Ta, Mo or W, the gap in r²SCAN is typically 0 to 15% below the measured edge of absorption, by our tests."], "structure": {"cell": {"a": 12.774, "b": 5.794, "c": 8.891, "beta": 106.1}, "sites": [["K", "4i", 0.1148, 0, 0.4812], ["La", "4i", 0.1292, 0, 0.9274], ["La", "4i", 0.4105, 0, 0.7925], ["Ta", "4i", 0.3407, 0, 0.2967], ["O", "4g", 0, 0.2522, 0], ["O", "4i", 0.3223, 0, 0.4945], ["O", "8j", 0.0491, 0.2704, 0.7057], ["O", "8j", 0.2375, 0.2302, 0.1697]], "relaxed_in": "r²SCAN", "starting_structure": "a guess, made by putting other elements into another crystal's structure, and relaxing or resizing it with learned potentials"}, "values": {"conductivity_W_per_m_K": 3.8, "conductivity_by_axis_W_per_m_K": {"a": 3.9, "b": 4.5, "c": 3.1}, "isotopically_pure_conductivity_W_per_m_K": 3.8, "conductivity_in_100_nm_grains_W_per_m_K": 2.7, "conductivity_by_axis_within_one_100_nm_grain_W_per_m_K": {"a": 2.8, "b": 3.2, "c": 2.2}, "frequency_below_which_heat_is_carried_in_100_nm_grains_cm-1": {"50%": 59, "90%": 209}, "percent_of_heat_by_the_lowest_three_branches_in_100_nm_grains": 69, "lattice_thermal_diffusivity_mm2_per_s": 1.8, "isochoric_heat_capacity_MJ_per_m3_K": 2.14, "heat_carriers": {"median_free_path_nm": 35, "median_speed_km_per_s": 2.5, "median_lifetime_ps": 12, "percent_of_heat_capacity_that_carries_half_the_heat": 0.78}, "frequency_below_which_heat_is_carried_cm-1": {"50%": 50, "90%": 145}, "percent_of_heat_by_frequency_cm-1": {"0 to 50": 50, "50 to 100": 34, "100 to 150": 6, "150 to 200": 2, "200 to 250": 1, "250 to 300": 1, "300 to 350": 1, "over 350": 4}, "percent_of_heat_by_branch": {"1": 26, "2": 31, "3": 22, "4": 2, "5": 3, "6": 1, "7 to 60": 16}, "modes_that_carry_the_most_heat": [{"branch": 3, "at": "q = (0, 1/9, 0)", "equivalent_wavevectors": 2, "frequency_cm-1": 36, "speed_km_per_s": 5.4, "lifetime_ps": 31, "percent_of_heat": 3.7}, {"branch": 2, "at": "q = (1/3, 1/9, 0)", "equivalent_wavevectors": 4, "frequency_cm-1": 36, "speed_km_per_s": 3.5, "lifetime_ps": 29, "percent_of_heat": 3.2}, {"branch": 1, "at": "q = (0, 0, 1/5)", "equivalent_wavevectors": 2, "frequency_cm-1": 19, "speed_km_per_s": 2.3, "lifetime_ps": 110, "percent_of_heat": 3.0}, {"branch": 3, "at": "q = (1/3, 0, 0)", "equivalent_wavevectors": 2, "frequency_cm-1": 49, "speed_km_per_s": 5.0, "lifetime_ps": 17, "percent_of_heat": 2.6}, {"branch": 3, "at": "q = (0, 1/9, 1/5)", "equivalent_wavevectors": 4, "frequency_cm-1": 50, "speed_km_per_s": 4.6, "lifetime_ps": 14, "percent_of_heat": 2.4}, {"branch": 3, "at": "q = (1/3, 1/9, 0)", "equivalent_wavevectors": 4, "frequency_cm-1": 54, "speed_km_per_s": 4.6, "lifetime_ps": 11, "percent_of_heat": 2.2}, {"branch": 1, "at": "q = (0, 1/9, 1/5)", "equivalent_wavevectors": 4, "frequency_cm-1": 24, "speed_km_per_s": 2.3, "lifetime_ps": 46, "percent_of_heat": 2.1}, {"branch": 3, "at": "q = (0, 0, 1/5)", "equivalent_wavevectors": 2, "frequency_cm-1": 38, "speed_km_per_s": 4.7, "lifetime_ps": 18, "percent_of_heat": 2.1}], "heat_capacity_weighted_anharmonic_linewidth_percent_of_frequency": 2.4, "cubic_forces_at_classical_thermal_displacements_percent_of_harmonic": 15, "four_phonon_percent_of_heat_carrying_phonons_scattering": 4, "tunnelling_percent_of_conductivity": 10}, "ground_state": {"method": "r²SCAN", "program": "dft", "energy_above_hull_meV_per_atom": 0, "magnetic_order": "none"}, "notes_on_the_results": {"notes": ["The conductivity would be 4% higher without four-phonon scattering, and unchanged in the relaxation-time approximation.", "Our own correction for the longest sound waves, which phono3py's mesh samples poorly, gives 15% of the conductivity.", "The grains' walls are taken to scatter every phonon. The conductivity in grains includes 0.38 W/(m K) of tunnelling, which was calculated again with the walls' scattering added to the modes' widths. The values by axis within one grain include tunnelling.", "Tunnelling isn't calculated again for the mean values without four-phonon scattering and with one isotope of each element, but is held at 0.38 W/(m K).", "By the fitted force constants, the lowest optical mode at Γ is 80 cm⁻¹, moving the atoms mostly along b, with 60% of its kinetic energy on Ta, 17% on O and 17% on La (15% on La1); and the lowest mode of the waves that double the cell, at q = (0, 0, 1/2), is 37 cm⁻¹, moving the atoms mostly along a, with 59% of its kinetic energy on La (33% on La1 and 26% on La2), 26% on Ta and 14% on O. Under 40 cm⁻¹ the fit can be off by tens of cm⁻¹, and can hide a weak instability. A mode can be low because its atoms are heavy, so these shares needn't show which atom is held most loosely.", "A separate calculation of its harmonic spectrum, by frozen waves, found no imaginary mode at its own wavevectors."]}, "run_times": {"this_property": ["Drawing of randomly displaced supercells: 1 s on 4 vCPUs (AMD EPYC).", "r²SCAN single point, 72 runs: from 6 s (60 atoms, 6 k-points) to 53 s (100 atoms, 6 k-points) on 16 vCPUs, summing to 22 min.", "r²SCAN single point, 2 runs (60 atoms, 4 k-points): 19 s each on 4 vCPUs (Intel Xeon).", "r²SCAN DFPT permittivity and Born charges with their ground state (20 atoms, 30 k-points, further k-points of its own for the field's response): 17 s on 16 vCPUs (Intel Xeon).", "phono3py and FourPhonon, phonon Boltzmann transport with three-phonon scattering and randomly sampled four-phonon processes, after a fit of force constants to given forces (20 atoms, 270 three-phonon q-points): 8.4 min on 16 vCPUs (AMD EPYC).", "Together these used 8.2 vCPU-hours."]}}